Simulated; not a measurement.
{"formula": "FrYMnSe3", "space_group": "Cmcm", "property": "orbital make-up of the electronic states", "method": {"name": "r²SCAN+rVV10, with Löwdin's projections of the states", "program": "our DFT code", "known_error": "In our tests on 61 crystals, our DFT code and VASP agreed within 0.05 eV on a centre and 1 point on a share nine times in ten, but another choice of orbitals often changes a share by 10 to 60% of itself, and typically moves a centre by 0.1 eV, or by 0.3 for an early metal's d and 0.7 for a metal's p."}, "notes": ["Our DFT code projects the states on free atoms' orbitals, made orthogonal by Löwdin's method, and our own script averages over energy, so counts and shares are approximate.", "A shell's centre is the mean energy of the middle 80% of its filled states, over all its element's atoms, and its marks are the means around their 10% and 90% points. Its count includes its share of the bonds, so a formally empty shell has one too.", "Energies are from the valence-band top, and states are counted down to −12 eV, or −17 for Y 4d and Se 4p. A shell may have gaps between its marks, so its centre is a mean and needn't be a level. Weight in a distant band can pull a mark far out, and the centre too.", "The shares of the highest filled and the lowest empty state are means over any states that are degenerate with them. Those within 0.3 eV can differ, since a flatter band nearby can outweigh that state.", "The rest of the states lies in shells that aren't named, such as most elements' outer s, or in no orbital, as between the atoms. Most metals' empty p shells aren't projected on, so their neighbours' counts and shares take in part of that weight.", "The d shell of Y is wide enough to take in part of the neighbours' states, so its weight in the filled states can be too high.", "These states are calculated without spin–orbit coupling, which would split Se 4p.", "The remaining notes are on the crystal's structure and ground state.", "Nearly all the compounds of Fr from which the hull is built are copies of like elements' compounds, so a missing competing phase is likelier than usual.", "Without a U, the gap in r²SCAN+rVV10 of a compound with moments on an open d shell can be several times too narrow.", "r²SCAN+rVV10 can choose the wrong magnetic order, or give one to a crystal that really has none."], "structure": {"cell": {"a": 4.178, "b": 16.089, "c": 11.035}, "sites": [["Fr", "4c", 0, 0.2606, 0.25], ["Y", "4a", 0, 0, 0], ["Mn", "4c", 0, 0.5407, 0.25], ["Se", "4c", 0, 0.9492, 0.25], ["Se", "8f", 0, 0.3828, 0.5545]], "relaxed_in": "r²SCAN+rVV10", "starting_structure": "a guess, made by putting other elements into another crystal's structure, with its cell estimated from like compounds, by learned potentials and a fit to DFT's volumes"}, "values": {"filled_shells": {"Y 4d": {"electrons_per_atom": 1.8, "centre_eV": null, "lower_mark_eV": null, "upper_mark_eV": -0.9}, "Mn 3d": {"electrons_per_atom": 5.4, "centre_eV": -2.46, "lower_mark_eV": -3.5, "upper_mark_eV": -0.6}, "Se 4p": {"electrons_per_atom": 4.9, "centre_eV": -1.93, "lower_mark_eV": -3.5, "upper_mark_eV": -0.5}}, "shares_within_0.3_eV_of_the_valence_band_top_percent": {"Se 4p": 69, "Mn 3d": 25, "Y 4d": 2, "the rest": 4}, "shares_within_0.3_eV_of_the_conduction_band_bottom_percent": {"Mn 3d": 46, "Y 4d": 38, "Se 4p": 8, "the rest": 8}, "shares_of_the_highest_filled_state_percent": {"Se 4p": 74, "Mn 3d": 21, "Y 4d": 2, "the rest": 4}, "shares_of_the_lowest_empty_state_percent": {"Y 4d": 45, "Mn 3d": 44, "Se 4p": 5, "the rest": 6}}, "ground_state": {"method": "r²SCAN+rVV10", "program": "our DFT code", "energy_above_hull_meV_per_atom": 0, "magnetic_order": "antiferromagnetic"}, "notes_on_the_results": {"notes": ["Part of Y 4d lies far down, among the s bands, which pull its lower mark down to −10.8 eV, and can pull its centre too, which comes out at −2.93 eV, so neither is given as a value."]}, "run_times": {"this_property": ["Our DFT code, r²SCAN+rVV10 single point with density of states (24 atoms, 3×3×3 k-mesh, 245-point k-mesh for the density of states, spin-polarised): 6.5 min on 16 vCPUs (Intel Xeon)."]}}